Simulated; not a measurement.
{"material": "Im-3m Nb(110) on Im-3 IrP₃(110)", "family": "metals on semiconductors and insulators", "design": {"substrate": "IrP3", "film": "Nb", "fit": 1}, "method": "One abrupt interface between two stoichiometric slabs in vacuum, at 0 K, with the film strained to the substrate. Indices are on the axes of each space group's standard setting. Each crystal was relaxed beforehand in r²SCAN+rVV10 in VASP. The learned potential PET-MAD ranked its faces and endings, and with D3 chose the arrangement, and but for magnetic metals and some other magnets set the film's thinning and inner displacements and each slab's far face, which DFT holds as they are. r²SCAN+rVV10 in our DFT code (PAW, 480 eV, dipole correction) relaxed up to 6 Å on each side of the interface, and the same atoms of each slab alone, for up to three pairs of endings. The values are those of the pair with the highest work of separation less the cost of its two cuts, which is the potential's less what the bare slabs gain in DFT. Band edges are those of the unstrained bulk crystals in HSE06, plus any spin–orbit shift from r²SCAN in VASP, lined up by the atoms' potentials in each slab's middle, and followed to the interface along any field there.", "check_against_measurements": {"summary": "The barriers were compared with published measurements on 249 pairs, whatever face was measured and with a pair's two barriers related by its measured gap, and were 0.45 eV off for electrons and 0.53 for holes (root mean square), with the largest misses on wide gaps. Their differences between two substrates under one metal beat predicting none, though for electrons only narrowly without the gaps of over 5 eV, but those between two metals on one substrate didn't: they were 0.44 eV off against 0.38, though 70% of those measured at 0.2 eV or more had the right sign. The works were compared with those of 62 pairs, mostly from liquid drops on ceramics or glass and then raised by 28% (the median by which the solid metals' calculated surface energies exceed their liquids' measured surface tensions), and were 0.76 J/m² too high on average, most of all on nitrides, SiC and diamond, and their differences were worse than predicting none (1.04 against 0.54 J/m²). The dipole is unchecked. Where two metals' barriers were calculated to differ by 0.65 eV or more, the measured difference was typically a third of that, so a ranking of metals is the calculation's, and may not hold in real contacts. The 25 electron barriers that were calculated at 0.6 eV or less, with 1.5 eV or more for holes, were 0.5 eV too low on average. About a fifth of the library was added after this comparison: most of its magnets, ordered alloys and semimetals, every crystal of over 24 atoms, and those with Pr, Nd or a noble gas. Eleven electron barriers with those metals, seven of them Cr's, were then 0.77 eV off, or 0.43 without Cr on BN, which was 2.2 eV too low. Three more were stopped unfinished.", "properties": {"electron barrier": {"bar": "missed, with an error in a change of substrate of 0.63 eV, against a bar of 0.40 and 1.31 for predicting no change", "least_change_taken_as_resolved": "0.65 eV"}, "hole barrier": {"bar": "missed, with an error in a change of substrate of 0.80 eV, against a bar of 0.40 and 1.71 for predicting no change", "least_change_taken_as_resolved": "0.8 eV"}}, "failed": {"a barrier's change between two metals on one substrate": "an error of 0.44 eV, against a bar of 0.40 and 0.38 for predicting no change", "work of separation": "an error in a change of 1.04 J/m², against a bar of 0.45 and 0.54 for predicting no change"}}, "known_limit": "Against measurements of liquid metals on crystals with a gap, this method's works of separation did worse than predicting no change. They are those of ideal, clean faces, and can be many times the measured ones, above all on diamond, SiC and nitrides.", "warnings": ["Nothing tests how far the two crystals would react in time, or whether this interface could be grown. Other faces, endings or oxygen contents can give very different values."], "caution": "Some of these results are doubtful; see the notes after them.", "substrate": {"formula": "IrP3", "space_group": "Im-3", "lattice_lengths_A": [8.019, 8.019, 8.019], "face": "(110)", "cells_in_the_ending": 1, "outer_planes_before_relaxing": "Ir, P₂ at 0.8 Å, P at 1.2 Å, P₂ at 2.0 Å (the cut goes through a plane of Ir₂, and leaves it partly filled, with Ir)", "on_the_relaxed_bare_face": "each element's outermost atom lies at a depth of 0.0 Å for Ir and 0.1 Å for P", "hse06_gap_eV": 0.7, "r2scan_rvv10_gap_without_spin_orbit_coupling_eV": 0.28, "spin_orbit_coupling_included": true, "bare_ionisation_energy_eV": 4.71, "bare_electron_affinity_eV": 4.02}, "film": {"formula": "Nb", "space_group": "Im-3m", "lattice_lengths_A": [3.294, 3.294, 3.294], "face": "(110)", "cells_in_the_ending": 1, "outer_planes_before_relaxing": "Nb, Nb at 2.3 Å", "note": "The lattice lengths are the unstrained crystal's, and the bare levels the strained film's.", "bare_work_function_eV": 4.72}, "fit": "12 cells of Nb(110) on 2 of IrP₃(110), with [1-12] along [001], in 91.0 Å² and 188 atoms; the film is strained by −0.6% and −0.6% in the plane and +1.1% along its normal", "values": {"electron_barrier_eV": 1.02, "hole_barrier_eV": -0.32, "work_of_separation_J_per_m2": 3.79, "shortest_distance_across_A": 2.36, "interface_dipole_eV": -0.31}, "standard_errors": {"electron_barrier_eV": 0.32, "hole_barrier_eV": 0.32, "interface_dipole_eV": 0.32}, "definitions": {"electron_barrier_eV": "The substrate's conduction edge less the Fermi level.", "hole_barrier_eV": "The Fermi level less the substrate's valence edge.", "work_of_separation_J_per_m2": "The energy to part the interface into two relaxed slabs, with the film still strained.", "shortest_distance_across_A": "The shortest distance between an atom of the substrate and one of the film.", "interface_dipole_eV": "How far joining raises the film's levels against the substrate's, from where a common vacuum level puts them.", "standard_errors": "Rough allowances for tied endings, a field in a slab, charge in r²SCAN's bands or a semimetal's gap on the k-mesh. They aren't statistical, and leave out the method's own error."}, "search": ["the learned potential PET-MAD, with D3's dispersion, relaxed 32 placings, and has a work of separation of 3.88 J/m² for this one", "IrP₃ ends, before relaxing and in one cell of its face, in Ir, P₂ at 0.8 Å, P at 1.2 Å, P₂ at 2.0 Å (the cut goes through a plane of Ir₂, and leaves it partly filled, with Ir)"], "other_endings": [], "bonding": "shortest distance across 2.36 Å (Nb–P, the film's atom first); contacts within 1.17 times their covalent radii and 0.7 Å of both atoms' shortest: Nb–P 25.3 per nm² at 2.36–3.02 Å, Nb–Ir 6.6 per nm² at 2.51–2.88 Å", "structure": {"cell_A": [[4.63, 6.548, 0.0], [-9.26, 6.548, 0.0], [0.0, 0.0, 46.08]], "symbols": "Ir P P P P P P Ir Ir P P P P P P Ir Ir P P P P P P Ir Ir P P P P P P Ir Ir P P P P P P Ir Ir P P P P P P Ir Ir P P P P P P Ir Ir P P P P P P Ir Ir P P P P P P Ir Ir P P P P P P Ir Ir P P P P P P Ir Ir P P P P P P Ir Ir P P P P P P Ir Ir P P P P P P Ir Ir P P P P P P Ir Ir P P P P P P Ir Nb Nb Nb Nb Nb Nb Nb Nb Nb Nb Nb Nb Nb Nb Nb Nb Nb Nb Nb Nb Nb Nb Nb Nb Nb Nb Nb Nb Nb Nb Nb Nb Nb Nb Nb Nb Nb Nb Nb Nb Nb Nb Nb Nb Nb Nb Nb Nb Nb Nb Nb Nb Nb Nb Nb Nb Nb Nb Nb Nb", "substrate_atoms": 128, "positions_from_the_learned_potential_A": [[-5.73, 6.61, 6.59], [-6.83, 8.45, 7.13], [-5.24, 9.95, 7.2], [0.11, 4.9, 7.52], [-4.56, 6.79, 8.41], [-3.48, 8.72, 8.4], [-1.26, 5.83, 9.06], [-5.73, 11.44, 9.16], [1.16, 1.66, 9.12], [1.38, 3.98, 9.2], [-4.71, 9.58, 10.07], [-6.0, 7.76, 10.01], [0.05, 4.88, 10.76], [0.03, 1.42, 11.18], [3.32, 6.04, 11.19], [-1.16, 3.27, 12.0], [-5.79, 6.55, 12.0], [-4.66, 11.69, 12.78], [-7.94, 7.05, 12.78], [-4.66, 8.21, 13.22], [0.03, 3.52, 14.0], [1.32, 5.34, 14.0], [-5.95, 9.12, 14.79], [1.16, 1.64, 14.83], [3.47, 4.91, 14.83], [-3.31, 7.25, 14.87], [-0.03, 6.3, 15.66], [-1.32, 4.48, 15.66], [-4.6, 8.16, 16.45], [2.35, 4.68, 16.88], [1.0, 2.78, 16.88], [-5.79, 6.55, 17.67], [-1.16, 3.27, 17.67], [-6.98, 8.41, 18.45], [-5.63, 10.32, 18.45], [-0.03, 4.93, 18.89], [-4.6, 6.8, 19.67], [-3.31, 8.62, 19.67], [-1.32, 5.84, 20.46], [3.47, 4.91, 20.5], [1.16, 1.64, 20.5], [1.32, 3.98, 20.54], [-4.66, 9.57, 21.33], [-5.95, 7.75, 21.33], [0.03, 4.89, 22.12], [0.03, 1.41, 22.55], [3.31, 6.05, 22.55], [-1.13, 3.26, 23.3], [-5.78, 6.56, 23.4], [-4.7, 11.65, 24.16], [-7.95, 7.01, 24.15], [-4.66, 8.22, 24.66], [0.14, 3.47, 25.22], [1.39, 5.33, 25.3], [-6.07, 9.09, 26.19], [1.09, 1.56, 26.18], [-5.82, 11.41, 26.19], [-3.21, 7.34, 26.22], [0.09, 6.34, 26.93], [-1.16, 4.58, 26.63], [-5.22, 8.59, 28.23], [2.05, 4.59, 28.34], [0.75, 2.6, 28.27], [-1.43, 3.58, 28.6], [1.21, 6.61, 6.59], [0.11, 8.45, 7.13], [-2.92, 3.4, 7.2], [-6.84, 4.9, 7.52], [2.38, 6.79, 8.41], [-1.16, 2.18, 8.4], [-8.21, 5.83, 9.06], [-3.42, 4.89, 9.16], [-1.16, 8.21, 9.12], [-5.57, 3.98, 9.2], [-2.39, 3.04, 10.07], [0.94, 7.76, 10.01], [-6.9, 4.88, 10.76], [-2.28, 7.97, 11.18], [-3.63, 6.04, 11.19], [-3.47, 9.82, 12.0], [1.16, 6.55, 12.0], [-2.35, 5.14, 12.78], [-1.0, 7.05, 12.78], [2.28, 8.21, 13.22], [-2.28, 10.07, 14.0], [-5.63, 5.34, 14.0], [1.0, 9.12, 14.79], [-1.16, 8.18, 14.83], [-3.47, 4.91, 14.83], [3.63, 7.25, 14.87], [-6.98, 6.3, 15.66], [-3.63, 11.03, 15.66], [-2.28, 1.62, 16.45], [-4.6, 4.68, 16.88], [-1.32, 9.32, 16.88], [1.16, 6.55, 17.67], [-3.47, 9.82, 17.67], [-0.03, 8.41, 18.45], [-3.31, 3.77, 18.45], [-6.98, 4.93, 18.89], [2.35, 6.8, 19.67], [-1.0, 2.07, 19.67], [-3.63, 12.39, 20.46], [-3.47, 4.91, 20.5], [-1.16, 8.18, 20.5], [-5.63, 3.98, 20.54], [-2.35, 3.02, 21.33], [1.0, 7.75, 21.33], [-2.28, 11.44, 22.12], [-2.28, 7.96, 22.55], [-3.63, 6.05, 22.55], [-3.48, 9.82, 23.34], [1.17, 6.55, 23.32], [-2.34, 5.15, 24.07], [-0.96, 7.08, 24.09], [-2.32, 1.66, 24.55], [-2.18, 10.11, 25.25], [-5.57, 5.39, 25.46], [-3.6, 2.65, 26.04], [-1.06, 8.22, 26.07], [-3.39, 5.0, 26.13], [3.59, 7.19, 26.25], [-7.03, 6.17, 27.16], [-3.59, 10.87, 26.89], [2.24, 8.13, 27.79], [-3.67, 4.97, 28.5], [-0.58, 8.74, 28.47], [-2.96, 8.87, 28.0], [0.78, 6.72, 39.49], [2.33, 7.27, 37.24], [0.79, 6.72, 34.88], [2.33, 7.29, 32.42], [0.83, 6.72, 29.4], [3.1, 5.08, 39.49], [-4.61, 12.18, 37.24], [3.11, 5.09, 34.88], [-4.55, 12.26, 32.52], [3.3, 5.23, 30.29], [-0.76, 1.26, 39.49], [0.79, 1.81, 37.24], [-0.75, 1.27, 34.88], [0.82, 1.84, 32.49], [-0.72, 1.35, 30.18], [0.01, 3.99, 39.49], [1.56, 4.54, 37.24], [0.02, 4.0, 34.88], [1.68, 4.56, 32.58], [0.2, 4.13, 30.43], [-3.85, 9.99, 39.49], [-2.3, 10.54, 37.24], [-3.84, 10.0, 34.88], [-2.32, 10.57, 32.53], [-3.93, 10.08, 30.22], [-7.7, 6.18, 39.49], [-6.16, 6.72, 37.24], [-7.7, 6.18, 34.88], [-6.18, 6.71, 32.38], [-7.67, 6.27, 29.82], [-6.93, 8.9, 39.49], [-5.38, 9.45, 37.24], [-6.93, 8.91, 34.88], [-5.37, 9.45, 32.53], [-6.79, 9.01, 30.13], [-1.53, 8.36, 39.49], [0.02, 8.91, 37.24], [-1.52, 8.36, 34.88], [-0.03, 8.92, 32.56], [-1.74, 8.25, 30.5], [-5.39, 4.54, 39.49], [-3.84, 5.09, 37.24], [-5.38, 4.54, 34.88], [-3.92, 5.04, 32.5], [-5.59, 4.42, 30.0], [-4.62, 7.27, 39.49], [-3.07, 7.81, 37.24], [-4.61, 7.27, 34.88], [-3.16, 7.77, 32.63], [-4.5, 7.08, 30.04], [-3.07, 2.9, 39.49], [-1.53, 3.45, 37.24], [-3.07, 2.9, 34.88], [-1.54, 3.42, 32.6], [-3.31, 2.85, 30.22], [-2.3, 5.63, 39.49], [-0.75, 6.18, 37.24], [-2.3, 5.63, 34.88], [-0.69, 6.18, 32.57], [-2.2, 5.56, 30.39]], "relaxed_positions_A": [[-5.73, 6.61, 6.59], [-6.83, 8.45, 7.13], [-5.24, 9.95, 7.2], [0.11, 4.9, 7.52], [-4.56, 6.79, 8.41], [-3.48, 8.72, 8.4], [-1.26, 5.83, 9.06], [-5.73, 11.44, 9.16], [1.16, 1.66, 9.12], [1.38, 3.98, 9.2], [-4.71, 9.58, 10.07], [-6.0, 7.76, 10.01], [0.05, 4.88, 10.76], [0.03, 1.42, 11.18], [3.32, 6.04, 11.19], [-1.16, 3.27, 12.0], [-5.79, 6.55, 12.0], [-4.66, 11.69, 12.78], [-7.94, 7.05, 12.78], [-4.66, 8.21, 13.22], [0.03, 3.52, 14.0], [1.32, 5.34, 14.0], [-5.95, 9.12, 14.79], [1.16, 1.64, 14.83], [3.47, 4.91, 14.83], [-3.31, 7.25, 14.87], [-0.03, 6.3, 15.66], [-1.32, 4.48, 15.66], [-4.6, 8.16, 16.45], [2.35, 4.68, 16.88], [1.0, 2.78, 16.88], [-5.79, 6.55, 17.67], [-1.16, 3.27, 17.67], [-6.98, 8.41, 18.45], [-5.63, 10.32, 18.45], [-0.03, 4.93, 18.89], [-4.6, 6.8, 19.67], [-3.31, 8.62, 19.67], [-1.32, 5.84, 20.46], [3.47, 4.91, 20.5], [1.16, 1.64, 20.5], [1.32, 3.98, 20.54], [-4.66, 9.57, 21.33], [-5.95, 7.75, 21.33], [0.03, 4.89, 22.12], [0.03, 1.41, 22.55], [3.31, 6.05, 22.55], [-1.14, 3.27, 23.32], [-5.79, 6.56, 23.39], [-4.68, 11.67, 24.15], [-7.95, 7.03, 24.16], [-4.68, 8.24, 24.65], [0.11, 3.47, 25.28], [1.37, 5.32, 25.3], [-6.09, 9.11, 26.21], [1.08, 1.56, 26.2], [-5.83, 11.43, 26.19], [-3.24, 7.35, 26.24], [0.07, 6.32, 26.91], [-1.19, 4.55, 26.75], [-5.22, 8.57, 28.22], [2.37, 4.9, 28.41], [0.73, 2.18, 28.47], [-1.36, 3.51, 28.74], [1.21, 6.61, 6.59], [0.11, 8.45, 7.13], [-2.92, 3.4, 7.2], [-6.84, 4.9, 7.52], [2.38, 6.79, 8.41], [-1.16, 2.18, 8.4], [-8.21, 5.83, 9.06], [-3.42, 4.89, 9.16], [-1.16, 8.21, 9.12], [-5.57, 3.98, 9.2], [-2.39, 3.04, 10.07], [0.94, 7.76, 10.01], [-6.9, 4.88, 10.76], [-2.28, 7.97, 11.18], [-3.63, 6.04, 11.19], [-3.47, 9.82, 12.0], [1.16, 6.55, 12.0], [-2.35, 5.14, 12.78], [-1.0, 7.05, 12.78], [2.28, 8.21, 13.22], [-2.28, 10.07, 14.0], [-5.63, 5.34, 14.0], [1.0, 9.12, 14.79], [-1.16, 8.18, 14.83], [-3.47, 4.91, 14.83], [3.63, 7.25, 14.87], [-6.98, 6.3, 15.66], [-3.63, 11.03, 15.66], [-2.28, 1.62, 16.45], [-4.6, 4.68, 16.88], [-1.32, 9.32, 16.88], [1.16, 6.55, 17.67], [-3.47, 9.82, 17.67], [-0.03, 8.41, 18.45], [-3.31, 3.77, 18.45], [-6.98, 4.93, 18.89], [2.35, 6.8, 19.67], [-1.0, 2.07, 19.67], [-3.63, 12.39, 20.46], [-3.47, 4.91, 20.5], [-1.16, 8.18, 20.5], [-5.63, 3.98, 20.54], [-2.35, 3.02, 21.33], [1.0, 7.75, 21.33], [-2.28, 11.44, 22.12], [-2.28, 7.96, 22.55], [-3.63, 6.05, 22.55], [-3.47, 9.83, 23.33], [1.16, 6.55, 23.32], [-2.33, 5.15, 24.1], [-0.98, 7.06, 24.1], [-2.34, 1.67, 24.54], [-2.2, 10.11, 25.27], [-5.59, 5.39, 25.46], [-3.62, 2.66, 26.06], [-1.08, 8.21, 26.07], [-3.4, 4.99, 26.15], [3.56, 7.23, 26.21], [-7.06, 6.18, 27.17], [-3.58, 10.87, 26.87], [2.2, 8.18, 27.74], [-3.7, 4.94, 28.53], [-0.64, 8.67, 28.49], [-2.97, 8.93, 28.03], [0.85, 6.68, 39.5], [2.39, 7.23, 37.26], [0.85, 6.68, 34.89], [2.31, 7.26, 32.5], [0.84, 6.71, 29.33], [3.16, 5.04, 39.5], [-4.55, 12.14, 37.26], [3.17, 5.05, 34.89], [-4.47, 12.21, 32.65], [3.47, 5.19, 30.48], [-0.7, 1.22, 39.5], [0.85, 1.77, 37.26], [-0.69, 1.23, 34.89], [0.85, 1.8, 32.55], [-0.79, 1.27, 30.26], [0.07, 3.95, 39.5], [1.62, 4.5, 37.26], [0.08, 3.96, 34.89], [1.71, 4.48, 32.67], [0.5, 4.14, 30.31], [-3.78, 9.95, 39.5], [-2.24, 10.5, 37.26], [-3.78, 9.96, 34.89], [-2.26, 10.5, 32.57], [-3.89, 9.95, 30.28], [-7.64, 6.13, 39.5], [-6.1, 6.68, 37.26], [-7.64, 6.14, 34.89], [-6.13, 6.66, 32.46], [-7.67, 6.25, 29.95], [-6.87, 8.86, 39.5], [-5.32, 9.41, 37.26], [-6.87, 8.87, 34.89], [-5.32, 9.39, 32.62], [-6.7, 8.93, 30.18], [-1.47, 8.32, 39.5], [0.08, 8.86, 37.26], [-1.46, 8.32, 34.89], [0.0, 8.9, 32.62], [-1.76, 8.16, 30.52], [-5.33, 4.5, 39.5], [-3.78, 5.05, 37.26], [-5.32, 4.5, 34.89], [-3.82, 5.01, 32.58], [-5.59, 4.39, 30.07], [-4.56, 7.23, 39.5], [-3.01, 7.77, 37.26], [-4.55, 7.23, 34.89], [-3.1, 7.72, 32.68], [-4.55, 7.03, 30.08], [-3.01, 2.86, 39.5], [-1.47, 3.41, 37.26], [-3.01, 2.86, 34.89], [-1.48, 3.39, 32.55], [-3.41, 2.79, 30.17], [-2.24, 5.59, 39.5], [-0.69, 6.14, 37.26], [-2.24, 5.59, 34.89], [-0.64, 6.11, 32.56], [-2.16, 5.52, 30.37]], "largest_force_eV_per_A": 0.072}, "notes_on_the_results": {"warnings": ["Alone, the slab of IrP₃ has states deep in its gap, as a face that isn't fully reconstructed does. Its bare levels, the dipole and the work may therefore be far from a real surface's, and so may the line-up where the crystals hardly bond.", "The Fermi level has reached r²SCAN's own valence band, whose carriers hold it back, so the barriers are less sure. The edges are read just behind the relaxed atoms.", "A negative barrier's size isn't reliable, since the edges were corrected after the charge had settled, and the k-mesh misses the band's extremum. It means that there is little or no barrier, and that the other is about the gap.", "The joined cell has rearranged, moving an atom of Ir in IrP₃ by 1.4 Å, and another search could end elsewhere.", "The crystals have begun to react or mix, and the values include that. These atoms have lost at least half of their shortest bonds to their own crystal, and are bonded to the other: 1 P of IrP₃ (from P to Nb).", "Alone, the slab of IrP₃ has rearranged, moving an atom of Ir by 1.4 Å, much as in the joined cell. Its bare levels are that slab's, and the work is measured against it."]}, "run_times": ["structure search with the learned potential PET-MAD and D3 (188 atoms): 343 s on 16 vCPUs (AMD EPYC).", "r²SCAN+rVV10 potentials and edges of a bulk crystal in our DFT code (16 atoms): 5 s on 16 vCPUs (AMD EPYC).", "HSE06 band edges of a bulk crystal in our DFT code (16 atoms): 12 s on 16 vCPUs (AMD EPYC).", "r²SCAN+rVV10 relaxation of a slab in our DFT code, 3 runs (60 to 188 atoms): 60 to 821 s each on 16 vCPUs (Intel Xeon).", "r²SCAN+rVV10 single point of a slab in our DFT code (188 atoms): 526 s on 60 vCPUs (Intel Xeon).", "r²SCAN+rVV10 single point of a slab in our DFT code, 2 runs (60 to 128 atoms): 58 to 216 s each on 16 vCPUs (Intel Xeon)."]}